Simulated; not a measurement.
{"title": "Ordered monolayers of R–COOH (R = dodecyl) on bare tetragonal SrTiO₃(001), SrO-ended", "method": "Plane-wave PAW DFT in VASP 6.6.1, at 0 K with no vibrations. rev-vdW-DF2 relaxed the structures, and r²SCAN+rVV10, optB88-vdW and BEEF-vdW are single points on those. The three vdW-DFs use VASP's recommended PAW datasets at 500 eV, and r²SCAN+rVV10 harder ones at 600 eV. The single points have real-space projectors, a dipole correction and on a metal a finer mesh of k-points than the relaxations. Smearing is Gaussian, of 0.15 eV on a metal and otherwise 0.03, and energies are extrapolated to none. At each density, rigid molecules with extended chains were packed from random starts, the learned potential PET-MAD-S with D3 relaxed and varied the best of those, and DFT relaxed the lowest few. The free molecule is the lowest of up to four conformers, with its chain extended. A second search on the potential began from the lowest arrangements of the heads and their protons that it had found with ethyl tails.", "known_errors": "This kind of calculation missed our marks against measured monolayers, each of which was compared at its measured density, or else at the one with the lowest energy per molecule. For 33 layers the change of work function was off by 0.5 to 0.6 eV (69 to 87%, by the functional), mostly too negative, which is about as poor as guessing one value. Only 8 of those were measured from a clean face, and there rev-vdW-DF2 was off by 0.4 eV (56%). The tilts of 22 were off by 23° (109%), mostly too large. The thicknesses of 13 were off by 18%, and the densities of 18 by 19%, both mostly too small. The energies are unchecked. A second, harder search of 55 random layers found a packing over 0.1 eV lower for 3 of them, by up to 0.3 eV (16%). It moved their changes of work function, which depend strongly on the packing, by about 0.14 eV (12%) on average, and by up to 1.6 eV. Finer k-points moved 16 layers' energies by at most 0.02 eV (0.3% on average). The layer is a perfect crystal with at most three molecules in its cell, on a flat face. So small a cell can space the heads unevenly, which overstates a layer's crowding. A real layer has disordered chains, domains and pinholes, and may rebuild the face, as thiolates do on Cu, Ag and Au by binding adatoms. The search started from the stated form of the head, with acidic protons free to move, so another form may be lower. No barrier to forming the layer, or to its falling apart, was calculated. The energies leave out the entropy that a gas loses on binding, and any solvent, so they don't by themselves say which density forms. ", "face": {"name": "bare tetragonal SrTiO₃(001), SrO-ended", "made": "The slab was cut from the bulk crystal, with 5 planes, of which the lowest 2 are held. Its back is bare and relaxed. It keeps the lattice constants of r²SCAN+rVV10, and was relaxed again in each layer's own cell.", "caveat": "This slab is the plain cut of the crystal's low-temperature form, and leaves out any reconstruction of the real face.", "known_error": "This slab is thin: with four more planes, one layer's change of work function grew by 0.29 eV (12%), and the energy moved by at most 0.05 eV (4%). "}, "molecule": {"formula": "C₁₃H₂₆O₂", "smiles": "OC(=O)CCCCCCCCCCCC", "R": "dodecyl"}, "equation": "R–COOH → RCOO* + H*", "notation": "* marks what is on the face, and a negative energy is downhill from the clean face and the gas. The H* is on one of the face's anions. A tilt is from the face's normal, and the thickness runs from the clean face's highest atom to each molecule's highest, both other than H, and is averaged over the cell's molecules. The change of work function is that of the vacuum level over the face, against that under the slab. It leaves out band bending.", "layers": [{"molecules_per_nm²": 4.95, "area_per_molecule_Å²": 20.2, "molecules_in_the_cell": 3, "k_points": "3×2", "energy_of_the_equation_per_molecule_eV": {"rev-vdW-DF2": -2.91, "r²SCAN+rVV10": -3.11, "optB88-vdW": -3.48, "BEEF-vdW": -2.6}, "energy_per_area_in_rev-vdW-DF2_eV_per_nm²": -14.4, "change_of_work_function_eV": {"rev-vdW-DF2": 1.98, "r²SCAN+rVV10": 2.17, "optB88-vdW": 2.02, "BEEF-vdW": 2.14}, "tilt_of_each_tail_degrees": [31, 32, 32], "thickness_Å": 15.8, "gauche_bonds_within_the_cell's_tails": 0, "each_molecule's_bonds_to_the_face_Å": ["O–Sr 2.52, O–Sr 2.55, O–Sr 2.60, O–Sr 2.86", "O–Sr 2.58, O–Sr 2.58, O–Sr 2.75", "O–Sr 2.50, O–Sr 2.54, O–Sr 2.83"], "packings_relaxed_with_the_potential": 480, "DFT's_other_packings_above_it_eV_per_molecule": [0.0, 0.0], "notes_on_the_results": {"doubts": ["One of the face's Sr has moved by 0.8 Å under the layer, and the values include that change of the face."]}}, {"molecules_per_nm²": 3.3, "area_per_molecule_Å²": 30.3, "molecules_in_the_cell": 1, "k_points": "3×3", "energy_of_the_equation_per_molecule_eV": {"rev-vdW-DF2": -3.15, "r²SCAN+rVV10": -3.38, "optB88-vdW": -3.73, "BEEF-vdW": -2.82}, "energy_per_area_in_rev-vdW-DF2_eV_per_nm²": -10.4, "change_of_work_function_eV": {"rev-vdW-DF2": 1.5, "r²SCAN+rVV10": 1.64, "optB88-vdW": 1.52, "BEEF-vdW": 1.6}, "tilt_of_each_tail_degrees": [54], "thickness_Å": 11.0, "gauche_bonds_within_the_cell's_tails": 0, "each_molecule's_bonds_to_the_face_Å": ["O–Sr 2.63, O–Sr 2.64, O–Sr 2.71, O–Sr 2.73"], "packings_relaxed_with_the_potential": 222, "DFT's_other_packings_above_it_eV_per_molecule": [0.0, 0.13]}], "between_the_densities": {"molecules_per_nm²_with_the_lowest_energy_per_molecule": {"rev-vdW-DF2": 3.3, "r²SCAN+rVV10": 3.3, "optB88-vdW": 3.3, "BEEF-vdW": 3.3}, "one_density_is_within_0.05_eV_of_the_lowest_in_every_method": true, "energy_of_each_added_molecule_eV": {"from 3.30 to 4.95 per nm²": {"rev-vdW-DF2": -2.4, "r²SCAN+rVV10": -2.6, "optB88-vdW": -3.0, "BEEF-vdW": -2.1}}, "note": "An added molecule's energy is a small difference between two layers, which magnifies their errors several times."}, "structure_of_one_layer": {"molecules_per_nm²": 4.95, "cell_Å": [[5.502, 0.0, 0.0], [0.0, 11.005, 0.0], [0.0, 0.0, 42.0]], "atoms_Å": ["Sr 2.75 0.00 1.19 held", "Sr 5.50 2.75 1.19 held", "O 5.50 0.00 1.00 held", "O 2.75 2.75 1.00 held", "Ti 2.75 2.75 2.92 held", "Ti 5.50 0.00 2.92 held", "O 1.31 1.44 2.95 held", "O 4.19 4.06 2.96 held", "O 4.06 1.31 2.96 held", "O 1.44 4.19 2.95 held", "Sr 5.49 2.75 5.02", "Sr 2.76 0.05 4.96", "O 2.78 2.75 4.91", "O -0.03 0.00 4.94", "Ti 5.50 0.05 6.86", "Ti 2.71 2.75 7.03", "O 4.02 4.27 6.91", "O 1.53 1.22 6.82", "O 1.27 4.06 6.92", "O 4.29 1.47 7.00", "Sr 2.75 0.07 8.84", "Sr 5.31 2.89 9.52", "O 5.73 -0.19 8.94", "O 2.70 2.69 8.82", "Sr 2.75 5.50 1.19 held", "Sr 5.50 8.26 1.19 held", "O 5.50 5.50 1.00 held", "O 2.75 8.25 1.00 held", "Ti 2.75 8.26 2.92 held", "Ti 5.50 5.50 2.92 held", "O 1.31 6.94 2.95 held", "O 4.19 9.57 2.96 held", "O 4.06 6.82 2.96 held", "O 1.44 9.69 2.95 held", "Sr 5.48 8.27 4.97", "Sr 2.73 5.45 5.00", "O 2.73 8.20 4.96", "O 0.04 5.55 4.98", "Ti 5.47 5.48 6.88", "Ti 2.74 8.25 6.87", "O 4.03 9.74 6.90", "O 1.50 6.78 7.13", "O 1.28 9.50 6.87", "O 4.26 7.01 6.91", "Sr 2.69 5.33 9.00", "Sr 5.48 8.29 8.78", "O 5.28 5.41 8.99", "O 2.95 8.51 8.97", "O 1.48 3.87 11.13", "C 2.64 3.84 11.66", "O 3.70 4.22 11.06", "C 2.81 3.41 13.11", "C 1.75 2.50 13.72", "C 2.08 2.24 15.20", "C 1.15 1.26 15.91", "C 1.54 1.06 17.38", "C 0.67 0.04 18.11", "C 1.05 -0.13 19.58", "C 0.18 -1.15 20.32", "C 0.55 -1.31 21.80", "C -0.32 -2.32 22.54", "C 0.05 -2.48 24.01", "C -0.83 -3.49 24.75", "H 3.82 2.96 13.19", "H 2.87 4.35 13.69", "H 0.76 2.96 13.62", "H 1.71 1.54 13.17", "H 2.07 3.21 15.74", "H 3.12 1.87 15.28", "H 1.18 0.28 15.38", "H 0.11 1.61 15.84", "H 2.60 0.74 17.43", "H 1.49 2.03 17.90", "H 0.74 -0.94 17.60", "H -0.40 0.34 18.04", "H 0.97 0.85 20.09", "H 2.11 -0.43 19.66", "H -0.88 -0.85 20.24", "H 0.26 -2.13 19.81", "H 0.47 -0.32 22.30", "H 1.61 -1.61 21.88", "H -1.39 -2.02 22.46", "H -0.25 -3.30 22.03", "H 1.11 -2.79 24.09", "H -0.01 -1.50 24.51", "H -0.53 -3.61 25.80", "H -0.79 -4.48 24.26", "H -1.89 -3.17 24.74", "O 1.48 6.91 10.63", "C 0.73 7.39 11.58", "O -0.30 8.07 11.33", "C 1.10 7.08 13.02", "C 0.08 6.15 13.69", "C 0.40 5.92 15.16", "C -0.55 4.95 15.87", "C -0.21 4.76 17.36", "C -1.12 3.76 18.07", "C -0.77 3.57 19.55", "C -1.65 2.55 20.27", "C -1.29 2.38 21.74", "C -2.16 1.36 22.47", "C -1.79 1.19 23.95", "C -2.68 0.17 24.67", "H 2.11 6.64 13.04", "H 1.13 8.04 13.56", "H -0.93 6.59 13.59", "H 0.05 5.19 13.14", "H 0.39 6.89 15.69", "H 1.44 5.54 15.26", "H -0.52 3.97 15.36", "H -1.59 5.32 15.78", "H 0.84 4.43 17.45", "H -0.27 5.74 17.87", "H -1.06 2.78 17.55", "H -2.17 4.08 17.98", "H -0.84 4.55 20.06", "H 0.29 3.27 19.63", "H -2.71 2.86 20.18", "H -1.58 1.57 19.75", "H -1.36 3.36 22.25", "H -0.23 2.07 21.83", "H -3.23 1.67 22.40", "H -2.10 0.38 21.96", "H -0.73 0.87 24.02", "H -1.86 2.16 24.46", "H -2.37 0.04 25.72", "H -2.63 -0.82 24.18", "H -3.73 0.49 24.66", "O 4.45 0.99 10.90", "C 3.74 0.25 11.69", "O 2.60 -0.18 11.36", "C 4.34 -0.13 13.03", "C 3.52 -1.16 13.79", "C 4.00 -1.40 15.22", "C 3.13 -2.42 15.96", "C 3.49 -2.61 17.43", "C 2.60 -3.62 18.14", "C 2.93 -3.80 19.62", "C 2.04 -4.81 20.34", "C 2.38 -4.98 21.81", "C 1.50 -5.99 22.54", "C 1.87 -6.17 24.01", "C 0.98 -7.19 24.73", "H 5.37 -0.48 12.84", "H 4.46 0.81 13.61", "H 2.47 -0.83 13.82", "H 3.54 -2.10 13.22", "H 4.00 -0.45 15.78", "H 5.05 -1.75 15.22", "H 3.18 -3.39 15.43", "H 2.07 -2.10 15.89", "H 4.55 -2.94 17.51", "H 3.43 -1.64 17.95", "H 2.67 -4.60 17.63", "H 1.54 -3.31 18.04", "H 2.85 -2.82 20.13", "H 3.99 -4.10 19.72", "H 0.98 -4.50 20.24", "H 2.11 -5.79 19.83", "H 2.31 -4.00 22.32", "H 3.44 -5.28 21.91", "H 0.44 -5.68 22.46", "H 1.57 -6.97 22.02", "H 2.92 -6.49 24.09", "H 1.80 -5.20 24.53", "H 1.27 -7.33 25.78", "H 1.02 -8.17 24.23", "H -0.08 -6.87 24.72", "H 5.70 5.79 9.80", "H 2.58 8.07 9.77", "H 5.36 0.15 9.80"]}, "run_times": ["rev-vdW-DF2 relaxation of a molecule in VASP, with the learned potential PET-MAD-S choosing the steps, 2 runs (41 atoms): 335 to 336 s each on 32 vCPUs (AMD EPYC).", "single points of a molecule in VASP, in rev-vdW-DF2, optB88-vdW, BEEF-vdW (41 atoms): 373 s on 32 vCPUs (AMD EPYC).", "single points of a molecule in VASP, in r²SCAN+rVV10 (41 atoms): 443 s on 32 vCPUs (AMD EPYC).", "search over packings with the learned potential PET-MAD-S and D3, 6 runs (81 to 171 atoms): 1,026 to 2,006 s each on 32 vCPUs (AMD EPYC, Intel Xeon).", "rev-vdW-DF2 relaxation in VASP, with the learned potential PET-MAD-S choosing the steps, 6 runs (65 to 171 atoms): 298 to 2,463 s each on 32 vCPUs (AMD EPYC, Intel Xeon).", "rev-vdW-DF2 relaxation in VASP, with the learned potential PET-MAD-S choosing the steps, 4 runs (24 to 48 atoms): 624 to 1,572 s each on 16 vCPUs (AMD EPYC).", "single points in VASP, in rev-vdW-DF2, optB88-vdW, BEEF-vdW, 2 runs (65 to 171 atoms): 290 to 959 s each on 32 vCPUs (AMD EPYC).", "single points in VASP, in r²SCAN+rVV10, 4 runs (24 to 171 atoms): 403 to 1,520 s each on 32 vCPUs (AMD EPYC).", "single points in VASP, in rev-vdW-DF2, with spin, 2 runs (65 to 171 atoms): 340 to 708 s each on 32 vCPUs (AMD EPYC).", "single points in VASP, in rev-vdW-DF2, optB88-vdW, BEEF-vdW, 2 runs (24 to 48 atoms): 655 to 1,416 s each on 16 vCPUs (AMD EPYC).", "search over packings with the learned potential PET-MAD-S and D3, 6 runs (35 to 65 atoms): 246 to 802 s each on 16 vCPUs (AMD EPYC)."]}